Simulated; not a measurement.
{"formula": "CaNi4Cu", "space_group": "P-6m2", "property": "magnetic ground state among collinear orders", "method": {"name": "r²SCAN", "program": "dft", "known_error": "On metals of V to Ni other than oxides and halides in our tests, it told rightly whether a magnet has a net moment or is an antiferromagnet in 82 of 96, made strong magnets' net moments 14% too large on average, and gave moments to 13 of 22 that have no magnetic order. Its competing phases and elements may have used any of our builds. Put on one zero, their energies agreed within 0.13 meV per atom in nine of ten, but about one magnetic run in fifty ended in another state."}, "notes": ["The moments are spins alone, and a site's is that within a sphere whose radius is about 0.4 of its atom's shortest bond.", "A label such as Ni1 counts that element's sites, in the structure's order.", "Moments that are too large can reverse the polarisation's sign, as they do in iron.", "In our tests r²SCAN made most magnetic metals' net moments too large, a few by over half. A weak moment can be several times too large, and even a large one may not be real."], "caution": "Some of these results are doubtful; see the notes after them.", "structure": {"cell": {"a": 4.901, "c": 3.914}, "sites": [["Ca", "1a", 0, 0, 0], ["Ni", "1c", "1/3", "2/3", 0], ["Ni", "3k", 0.4992, 0.5008, 0.5], ["Cu", "1e", "2/3", "1/3", 0]], "relaxed_in": "r²SCAN", "starting_structure": "a guess, made by putting other elements into another crystal's structure, and relaxing or resizing it with learned potentials"}, "values": {"magnetic_order": "ferromagnetic", "kind_of_order_is_decided_in_this_method": true, "net_moment_μB_per_formula_unit": 1.82, "magnetisation_T": 0.26, "site_moments_μB": {"Ca": -0.04, "Ni1": 0.57, "Ni2": 0.52, "Cu": 0.03}, "spin_polarisation_at_fermi_level_percent": -59, "list_of_orders": [{"order": "parallel spins", "energy_meV_per_magnetic_atom": 0}, {"order": "spins opposed in none of the Ni1–Ni2 pairs at 2.41 Å, none of the Ni2–Ni2 pairs at 2.44 Å, 2/3 at 2.46 Å and none of the Ni1–Ni1 pairs at 3.92 Å (0.4 μB on Ni)", "energy_meV_per_magnetic_atom": 28}, {"order": "spins opposed in all of the Ni1–Ni1 pairs at 3.92 Å (0.5 μB on only 1/4 of the Ni)", "energy_meV_per_magnetic_atom": 34}]}, "ground_state": {"method": "r²SCAN", "program": "dft", "energy_above_hull_meV_per_atom": 0}, "notes_on_the_results": {"notes": ["By their coarse meshes of k-points, the list's energies can be several meV off.", "The polarisation is averaged over about 0.1 eV, and is negative since it favours the minority spin.", "This is the lowest state found from 11 collinear starts. The list's distances and energies, per Ni, are from rougher runs with fewer k-points, on the structure relaxed from parallel spins. With the two compared states relaxed and with the full k-points, the best other state lies 29 meV per Ni higher. The list leaves out further states, from +34 up."]}}